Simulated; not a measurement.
{"property": "local vibrational modes of a defect", "host": "hexagonal La₂O₃", "formula": "La2O3", "defect": "Si on a site of La paired with Si on a site of La", "symbol": "Si_La–Si_La", "charge": "0", "space_group_of_the_host": "P-3m1", "series": ["Local modes of Si on a site of La paired with another defect, in hexagonal La₂O₃", "Local modes of Si_La–Si_La in hexagonal La₂O₃, by charge", "Local modes of Si_La–Si_La(0) across hosts"], "method": "Every value is calculated by DFT, and not measured, in the plane-wave PAW program VASP 6.6.1, and is in the meta-GGA r²SCAN unless it's under another method's name. The cell has 70 sites, on the lattice of r²SCAN in our DFT code, with one mean-value k-point, a cutoff of 500 eV and the PAW files La_GW, O_GW_new and Si. Each run began with a rough one in PBEsol. The form and spin that it starts from were the lowest at this charge in HSE06, in a search of many sites, shapes and spins in our DFT code, on an earlier build, in which this charge is stable for some Fermi levels. That leaves out states whose carrier spreads into the host's bands. Such a search misses a lower form in about 4% of cases. r²SCAN relaxed that start, and moved each light atom (Si#2 and Si#1) by ±0.02 Å along three axes. The other force constants began as the perfect supercell's in r²SCAN, with guessed springs for new bonds. Those that a local mode needs were then calculated, by further moves along it, until at least 95% of it lay along calculated moves. That analysis is by our own code. To compare methods, the screened hybrid HSE06 and the GGAs PBEsol and RPBE were each set to relax the defect in that cell, and to move it there along the highest of those modes, up to three (only the highest of a degenerate set), allowing for a small change in their shape. All keep that one lattice. Each method's own would change its values. There is no dispersion term, spin–orbit coupling, temperature or zero-point expansion of the lattice.", "lab_check": "For modes of heavier atoms, r²SCAN passed a check against 45 measured lines in semiconductors, with none in an oxide. It found no mode for one. Its harmonic values of the rest were 2.0% off on average and 9% at worst, and its changes between defects in one host were 8% off, with the right sign in 269 of the 270 that were over 3%. HSE06 was about 2% off, and PBEsol and RPBE 3 to 4% too low. Over both H and heavier atoms, 45 isotope shifts were 4.6% off. Most of the measured lines were read in abstracts, reviews and tables, and no mode in a gap of the host's bands was among them.", "known_error": "In 95 defects in oxides, nitrides and other crystals with wide gaps, a cell of about twice this size changed local modes by 0.5% on average and 2.6% at most, but for one that relaxed otherwise. A 2×2×2 k-mesh changed those of about 120 defects by 0.2% on average and 3% at most. Harder PAW files at 950 eV changed 115 defects' modes by 0.5% on average and 7% at most. Moving every atom changed three defects' by at most 0.2%. A mode near a band's edge can count as local in one cell and not in another, and one can be missed if it's weakly localised, above all in a gap, or if it lies mostly on a displaced neighbour. Under 1,000 cm⁻¹ HSE06's values, which come from its forces, are now and then rough. ", "definitions": "A local mode here lies outside the perfect crystal's phonon bands (over 1% above their top, or in a gap and 2.5% clear of them), and has at least 30% of its kinetic energy on the light atoms and their neighbours. The defect's other atoms may have modes of their own, which are given apart, and only where they were calculated and lie over 2% above the bands. The point group is that of the atoms within about 3 Å of the defect, to 0.05 Å. Modes that it makes degenerate are given as one, at their mean, since the cell's shape and its k-points can split them, and can lower the point group too. Wavenumbers are harmonic unless they're called anharmonic, and are for each element's commonest isotope. Whether a mode shows in infrared absorption or Raman scattering isn't calculated. A light atom's force constants and own wavenumbers are with every other atom held, along its three principal axes, and aren't lines of a spectrum. Its quartiles are those of the wavenumbers among which its kinetic energy along that axis is shared once all atoms move. Inside the host's bands these are rough, since they rest mostly on the perfect crystal's force constants, and are no sharp lines. A small v is a vacancy.", "notes": ["HSE06 gave no result. Its relaxation stopped with forces of 0.10 eV/Å."], "structure_in_r²SCAN": {"shape": "One Si lies 0.99 Å from a 7-fold site of La, with 3 O at 1.72 to 1.81 Å and 1 La at 3.22 Å. One Si lies 0.75 Å from a 7-fold site of La, with 4 O at 1.64 to 1.67 Å. Those two atoms are 4.23 Å apart.", "point_group": "C1, but within 0.15 Å of Cs", "atoms_Å": {"Si#1": "0.000 0.000 0.000", "Si#2": "-2.710 1.595 -2.823", "O#3": "-1.392 0.807 -3.407", "O#4": "-2.656 1.568 -1.172", "O#5": "-4.135 0.803 -3.157", "O#6": "-2.704 3.229 -3.155", "O#7": "0.880 1.103 -0.977", "O#8": "-0.531 -1.343 -0.938", "O#9": "1.404 -0.790 0.834", "La#10": "1.120 1.610 2.552"}, "largest_force_left_eV/Å": 0.008}, "electrons_in_r²SCAN": {"net_spin_μB": 0, "least_gap_within_one_spin_at_the_k_point_eV": 2.11, "energies_of_other_net_spins_above_it_unrelaxed_eV": {"2 μB": 2.38}}, "top_of_the_host's_phonon_bands_in_r²SCAN": "552 cm⁻¹, from the force constants of a perfect cell of 120 sites. Those lack the long-range field of the longest longitudinal optical waves, which may lie higher, or in a gap. Without that field a gap among the optical bands can also close, and a mode in it then isn't listed.", "local_modes": [{"r²SCAN_wavenumber_cm⁻¹": 864, "degeneracy": 1, "lies": "57% above the host's phonon bands", "motion": "It mainly stretches O#3–Si#2.", "shares_of_its_kinetic_energy": {"Si#2": 0.47, "O#3": 0.38, "O#4": 0.1}, "moves_for_a_longest_of_1": {"Si#2": "-0.59 0.35 0.49", "O#3": "0.80 -0.47 -0.38", "O#4": "-0.01 0.01 -0.51", "O#5": "0.20 0.07 0.03", "O#6": "0.04 -0.21 0.03", "O#7": "0.01 0.02 -0.06", "O#8": "-0.01 -0.01 -0.05"}, "changes_of_bonds_with_those_moves": {"Si#2–O#3": 1.81, "Si#2–O#4": -0.98, "Si#2–O#5": -0.45, "Si#2–O#6": -0.45}, "direction_of_Si#2's_move": "55° from the c axis", "isotopes_in_r²SCAN": [{"change": "³⁰Si in place of ²⁸Si at Si#2 and Si#1", "wavenumber_cm⁻¹": 850, "shift_cm⁻¹": -13.4}, {"change": "¹⁸O in place of ¹⁶O at O#3", "wavenumber_cm⁻¹": 851, "shift_cm⁻¹": -13.2}], "by_method_cm⁻¹": {"r²SCAN": 864, "PBEsol": 839, "RPBE": 836, "r²SCAN with harder PAW files at 950 eV": 863}, "methods'_range_as_%_of_their_mean": 3.3}, {"r²SCAN_wavenumber_cm⁻¹": 827, "degeneracy": 1, "lies": "50% above the host's phonon bands", "motion": "It mainly stretches O#4–Si#2.", "shares_of_its_kinetic_energy": {"O#4": 0.52, "Si#2": 0.28, "O#3": 0.16}, "moves_for_a_longest_of_1": {"Si#2": "-0.33 0.04 -0.45", "O#3": "0.46 -0.26 -0.18", "O#4": "0.03 -0.01 1.00", "O#5": "0.06 0.02 0.04", "O#6": "0.02 0.18 -0.02"}, "changes_of_bonds_with_those_moves": {"Si#2–O#3": 0.68, "Si#2–O#4": 1.46, "Si#2–O#5": -0.42}, "direction_of_Si#2's_move": "36° from the c axis", "isotopes_in_r²SCAN": [{"change": "³⁰Si in place of ²⁸Si at Si#2 and Si#1", "wavenumber_cm⁻¹": 820, "shift_cm⁻¹": -6.9}, {"change": "¹⁸O in place of ¹⁶O at O#4", "wavenumber_cm⁻¹": 800, "shift_cm⁻¹": -27.1}], "by_method_cm⁻¹": {"r²SCAN": 827, "PBEsol": 802, "RPBE": 797, "r²SCAN with harder PAW files at 950 eV": 829}, "methods'_range_as_%_of_their_mean": 3.8}, {"r²SCAN_wavenumber_cm⁻¹": 823, "degeneracy": 1, "lies": "49% above the host's phonon bands", "shares_of_its_kinetic_energy": {"Si#2": 0.46, "O#5": 0.3, "O#6": 0.19}, "moves_for_a_longest_of_1": {"Si#2": "0.43 0.82 -0.08", "O#3": "0.11 -0.14 -0.06", "O#4": "-0.02 -0.03 0.25", "O#5": "-0.83 -0.51 -0.23", "O#6": "-0.03 -0.78 0.19"}, "changes_of_bonds_with_those_moves": {"Si#2–O#3": 0.2, "Si#2–O#4": 0.32, "Si#2–O#5": 1.75, "Si#2–O#6": -1.62}, "direction_of_Si#2's_move": "85° from the c axis", "isotopes_in_r²SCAN": [{"change": "³⁰Si in place of ²⁸Si at Si#2 and Si#1", "wavenumber_cm⁻¹": 810, "shift_cm⁻¹": -12.7}], "by_method_cm⁻¹": {"r²SCAN": 823, "PBEsol": 800, "RPBE": 798, "r²SCAN with harder PAW files at 950 eV": 822}, "methods'_range_as_%_of_their_mean": 3.1}, {"r²SCAN_wavenumber_cm⁻¹": 775, "degeneracy": 1, "lies": "40% above the host's phonon bands", "shares_of_its_kinetic_energy": {"O#6": 0.4, "O#5": 0.31, "Si#2": 0.17, "O#3": 0.09}, "moves_for_a_longest_of_1": {"Si#2": "0.23 -0.21 0.38", "O#3": "0.38 -0.21 -0.20", "O#4": "-0.06 0.03 0.09", "O#5": "-0.75 -0.38 -0.25", "O#6": "-0.03 0.96 -0.28"}, "changes_of_bonds_with_those_moves": {"Si#2–O#3": 0.32, "Si#2–O#4": -0.3, "Si#2–O#5": 1.05, "Si#2–O#6": 1.28}, "isotopes_in_r²SCAN": [{"change": "³⁰Si in place of ²⁸Si at Si#2 and Si#1", "wavenumber_cm⁻¹": 770, "shift_cm⁻¹": -5.1}]}, {"r²SCAN_wavenumber_cm⁻¹": 691, "degeneracy": 1, "lies": "25% above the host's phonon bands", "motion": "It mainly stretches O#7–Si#1.", "shares_of_its_kinetic_energy": {"O#7": 0.58, "Si#1": 0.35}, "moves_for_a_longest_of_1": {"Si#1": "-0.33 -0.34 0.34", "O#3": "0.00 0.06 0.02", "O#7": "0.48 0.60 -0.64", "O#9": "0.15 -0.05 0.03"}, "changes_of_bonds_with_those_moves": {"Si#1–O#7": 1.58, "Si#1–O#8": -0.17, "Si#1–O#9": 0.1}, "direction_of_Si#1's_move": "54° from the c axis", "isotopes_in_r²SCAN": [{"change": "³⁰Si in place of ²⁸Si at Si#2 and Si#1", "wavenumber_cm⁻¹": 683, "shift_cm⁻¹": -7.8}, {"change": "¹⁸O in place of ¹⁶O at O#7", "wavenumber_cm⁻¹": 668, "shift_cm⁻¹": -22.9}]}, {"r²SCAN_wavenumber_cm⁻¹": 676, "degeneracy": 1, "lies": "23% above the host's phonon bands", "motion": "It mainly stretches O#8–Si#1.", "shares_of_its_kinetic_energy": {"O#8": 0.57, "Si#1": 0.36, "O#9": 0.02}, "moves_for_a_longest_of_1": {"Si#1": "0.10 0.46 0.37", "O#3": "-0.05 -0.03 0.02", "O#7": "0.03 0.01 -0.09", "O#8": "-0.28 -0.73 -0.62", "O#9": "0.14 -0.13 0.02"}, "changes_of_bonds_with_those_moves": {"Si#1–O#8": 1.59, "Si#1–O#9": 0.13, "Si#1–La#10": -0.57}, "direction_of_Si#1's_move": "52° from the c axis", "isotopes_in_r²SCAN": [{"change": "³⁰Si in place of ²⁸Si at Si#2 and Si#1", "wavenumber_cm⁻¹": 668, "shift_cm⁻¹": -8.1}, {"change": "¹⁸O in place of ¹⁶O at O#8", "wavenumber_cm⁻¹": 655, "shift_cm⁻¹": -21.3}]}], "light_atoms_in_r²SCAN": [{"atom": "Si#2", "neighbours_Å": {"O#3": 1.643, "O#4": 1.652, "O#5": 1.664, "O#6": 1.667}, "principal_axes": [{"axis": "0.70 -0.41 -0.59", "force_constant_eV/Å²": 43.4, "own_wavenumber_cm⁻¹": 650, "quartiles_cm⁻¹": [330, 520, 860]}, {"axis": "-0.53 -0.85 -0.03", "force_constant_eV/Å²": 39.9, "own_wavenumber_cm⁻¹": 622, "quartiles_cm⁻¹": [270, 560, 820]}, {"axis": "-0.48 0.33 -0.81", "force_constant_eV/Å²": 35.6, "own_wavenumber_cm⁻¹": 589, "quartiles_cm⁻¹": [160, 490, 830]}]}, {"atom": "Si#1", "neighbours_Å": {"O#7": 1.716, "O#8": 1.722, "O#9": 1.814, "La#10": 3.218}, "principal_axes": [{"axis": "0.50 0.86 -0.07", "force_constant_eV/Å²": 24.7, "own_wavenumber_cm⁻¹": 490, "quartiles_cm⁻¹": [230, 370, 680]}, {"axis": "0.34 -0.27 -0.90", "force_constant_eV/Å²": 22.8, "own_wavenumber_cm⁻¹": 471, "quartiles_cm⁻¹": [250, 430, 680]}, {"axis": "0.79 -0.43 0.43", "force_constant_eV/Å²": 13.0, "own_wavenumber_cm⁻¹": 355, "quartiles_cm⁻¹": [200, 300, 460]}]}], "bonds_by_method_Å": {"mean from Si#2 to O#3, O#4, O#5 and O#6": {"r²SCAN": 1.657, "PBEsol": 1.668, "RPBE": 1.67, "r²SCAN with harder PAW files at 950 eV": 1.659}, "mean from Si#1 to O#7 and O#8": {"r²SCAN": 1.719, "PBEsol": 1.738, "RPBE": 1.739, "r²SCAN with harder PAW files at 950 eV": 1.722}}, "host_crystal": {"primitive_cell_Å": ["3.9352 0.0000 0.0000", "-1.9676 3.4080 0.0000", "0.0000 0.0000 6.1270"], "supercell_matrices": {"70 sites": [[2, -1, 0], [-1, -3, -1], [1, 3, -1]]}}, "run_times": ["r²SCAN relaxation, force constants and local modes, in VASP, in the small cell (70 atoms): 15,186 s on 16 vCPUs (AMD EPYC).", "another method's or cell's relaxation and displacements, in VASP, with no result: 5,214 s on 32 vCPUs (AMD EPYC).", "PBEsol relaxation and displacements, in VASP, in the small cell (70 atoms): 4,673 s on 16 vCPUs (AMD EPYC).", "RPBE relaxation and displacements, in VASP, in the small cell (70 atoms): 3,510 s on 16 vCPUs (AMD EPYC).", "r²SCAN relaxation and displacements, in VASP, in the small cell, with harder PAW files at 950 eV (70 atoms): 39,017 s on 16 vCPUs (Intel Xeon).", "r²SCAN single point at another spin, in VASP, in the small cell (70 atoms): 387 s on 16 vCPUs (AMD EPYC)."]}